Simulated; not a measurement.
{"subject": "The ideal tensile strength of the Σ3 (111)[1-10] symmetric tilt boundary of NiAl (CsCl type)", "series": ["Tensile strength of grain boundaries in NiAl (CsCl type): symmetric tilt about [1-10]", "Tensile strength of grain boundaries in NiAl (CsCl type): symmetric tilt about [11-2]", "Tensile strength of grain boundaries in NiAl (CsCl type): twist on (111)", "Tensile strength of grain boundaries in NiAl (CsCl type): the misorientation of the (111) twin, on other planes through [1-10]", "Tensile strength of the Σ3 (111)[1-10] symmetric tilt boundary in CsCl type crystals"], "method": "Plane-wave PAW DFT in VASP 6.6.1 (our patched build, which its runs name), at 0 K, without vibrations or spin–orbit coupling. A periodic bicrystal is stretched along its boundaries' normal, with its width held at the bulk's and no shear strain, and its atoms are relaxed at each step. The strength is the highest normal stress on that path. r²SCAN, PBEsol and RPBE each have a path of their own, on their own lattice and with their own random shaking. The cell is too small for a crack or a dislocation to start locally, so this is an ideal strength, far above a real one. The cell has 32 sites, is 4.0 Å across at its narrowest, and has two equivalent boundaries about 14 Å apart. Their starting form was proposed by a search on potentials, relaxed by DFT in our DFT code, and scaled to VASP's lattice. Strains count from that clean cell's height. The steps are of 3% strain, until the stress has fallen by a fifth, or for three steps after its highest. Two more, of 1.5% and 0.75%, then start from the highest point so far. Each step's start is shaken by 0.02 Å, and relaxed without symmetry, by an optimiser of ours, to 0.008 eV/Å, or until its stress is 30% under the highest. So a stress that is marked as not fully relaxed shows only where we stopped, and might have fallen to nothing. No test for saddles follows, and the highest point usually lies slightly past an instability. The perfect crystal is stretched along the same direction, but unshaken and in its smallest cell, so no slip or longer wave can lower its strength. The datasets are Al and Ni, the cutoff is 450 eV, and the Gaussian smearing is 0.15 eV. The bicrystal's mesh is 8×8×1. Stresses are corrected for the basis's own (Pulay) stress, which was found from the bulk's energies, and is +0.1 GPa in r²SCAN. The k-points that are listed for the lattice's runs are counted before the crystal's symmetry reduced them. The paths have no spin. r²SCAN's highest point is also solved from a start with parallel moments on its transition metals, though a rough first run in PBEsol can remove weak ones.", "known_errors": "In our tests, other shaking and a finer k-mesh changed 15 strengths of six boundaries by a median 2%, but one by over 10% (Cu with Bi), and moved Cu's stresses before the peak by up to 9% of its strength, and Al's by about 5%. Merely rerunning an Ir boundary that rearranges changed its strength by up to 12%. Doubling the cell's narrow side lowered the strength of Mo's Σ5 (310) by 11%, and made the Σ3 (111) of Mo and W give way sooner too, but didn't change that of NiAl's Σ5 (310). A second code, our DFT code, with the unstretched cell's height and shear relaxed, gave seven r²SCAN strengths from 5% lower to 0.5% higher. ", "lab_check": "Ideal strengths of grain boundaries have no lab check, as real ones fail from flaws at far lower stresses.", "the_perfect_crystal": {"strain_percent_and_stress_GPa": {"r²SCAN": [[0.0, 0.1], [3.0, 9.6], [6.0, 16.5], [9.0, 21.3], [12.0, 24.8], [15.0, 27.2], [18.0, 28.6], [21.0, 29.4], [24.0, 29.8], [27.0, 29.9], [27.75, 29.8], [28.5, 29.7], [30.0, 29.5], [33.0, 29.1], [36.0, 28.7]], "PBEsol": [[0.0, 0.1], [3.0, 9.1], [6.0, 15.7], [9.0, 20.2], [12.0, 23.4], [15.0, 25.6], [18.0, 26.8], [21.0, 27.5], [24.0, 27.9], [25.5, 27.9], [26.25, 27.9], [27.0, 27.8], [30.0, 27.6], [33.0, 27.3]], "RPBE": [[0.0, 0.1], [3.0, 7.9], [6.0, 13.6], [9.0, 17.4], [12.0, 20.1], [15.0, 21.9], [18.0, 22.8], [21.0, 23.4], [24.0, 23.6], [24.75, 23.6], [25.5, 23.6], [27.0, 23.5], [30.0, 23.2], [33.0, 23.0]]}, "strength_GPa": {"r²SCAN": 29.9, "PBEsol": 27.9, "RPBE": 23.6}, "r²SCAN_at_the_highest_stress": {"mean_sideways_stress_GPa": 14.8, "shear_stress_on_the_plane_GPa": 0.0}}, "the_boundary": {"strain_percent_and_stress_GPa": {"r²SCAN": [[0.0, 0.0], [3.0, 8.3], [6.0, 14.6], [9.0, 19.0], [12.0, 22.0], [15.0, 24.2], [16.5, 24.9], [17.25, 25.2], [18.0, 16.0, "not fully relaxed"]], "PBEsol": [[0.0, 0.0], [3.0, 8.1], [6.0, 14.1], [9.0, 18.3], [12.0, 21.2], [15.0, 23.3], [18.0, 24.5], [19.5, 24.7], [20.25, 17.0, "not fully relaxed"], [21.0, 16.0, "not fully relaxed"]], "RPBE": [[0.0, -0.1], [3.0, 6.9], [6.0, 12.1], [9.0, 15.7], [12.0, 18.0], [15.0, 19.7], [18.0, 20.6], [18.75, 13.9, "not fully relaxed"], [19.5, 14.3, "not fully relaxed"], [21.0, 14.1, "not fully relaxed"]]}, "strength_GPa": {"r²SCAN": 25.2, "PBEsol": 24.7, "RPBE": 20.6}, "r²SCAN_at_the_highest_stress": {"mean_sideways_stress_GPa": 11.7, "shear_stress_on_the_plane_GPa": 0.0}, "r²SCAN_structures": {"most_stretched_bond": {"atoms": "Al–Ni", "length_A": {"at_0_percent": 2.58, "at_the_highest_stress": 3.27}, "its_nearer_atom_from_a_boundary_A": 0.0}, "roomiest_hole": {"at_0_percent": {"radius_to_the_nearest_nucleus_A": 1.9, "that_atom's_first_distance_from_a_boundary_A": 1}, "at_the_highest_stress": {"radius_to_the_nearest_nucleus_A": 2.3, "that_atom's_first_distance_from_a_boundary_A": 0}, "at_18_percent_not_fully_relaxed": {"radius_to_the_nearest_nucleus_A": 2.9, "that_atom's_first_distance_from_a_boundary_A": 0}}, "largest_sideways_slip_between_neighbours_A": {"at_the_highest_stress": 0.0, "at_18_percent_not_fully_relaxed": 0.1}}}, "result": {"strength_GPa": {"r²SCAN": 25.2, "PBEsol": 24.7, "RPBE": 20.6}, "change_from_the_perfect_crystal_percent": {"r²SCAN": -15.7, "PBEsol": -11.6, "RPBE": -12.5}, "agreement": "The methods span 18% of the highest strength. In r²SCAN, PBEsol and RPBE it's weaker than the perfect crystal."}, "structure": {"about": "The bicrystal at its highest stress, relaxed in r²SCAN, in Cartesian Å. Its boundaries began near 0.5 and 0.0 of its height.", "cell": [[4.048, 0.0, 0.0], [2.024, 3.505, 0.0], [0.0, 0.0, 31.788]], "atoms": ["Al 1.01 0.59 -0.01", "Ni 5.06 2.92 1.48", "Al 3.04 1.76 2.38", "Ni 1.01 0.59 3.24", "Al 5.06 2.92 4.20", "Ni 3.04 1.76 5.15", "Al 1.01 0.59 6.06", "Ni 5.06 2.93 7.05", "Al 3.04 1.76 7.94", "Ni 1.01 0.59 8.83", "Al 5.06 2.93 9.82", "Ni 3.04 1.76 10.74", "Al 1.01 0.59 11.68", "Ni 5.06 2.93 12.64", "Al 3.04 1.76 13.51", "Ni 1.01 0.59 14.40", "Al 5.07 2.93 15.91", "Ni 1.01 0.60 17.38", "Al 3.04 1.76 18.27", "Ni 5.06 2.93 19.14", "Al 1.01 0.60 20.10", "Ni 3.04 1.77 21.05", "Al 5.06 2.93 21.96", "Ni 1.01 0.60 22.94", "Al 3.04 1.76 23.84", "Ni 5.06 2.93 24.73", "Al 1.01 0.59 25.72", "Ni 3.03 1.76 26.62", "Al 5.06 2.93 27.57", "Ni 1.01 0.59 28.53", "Al 3.04 1.76 29.40", "Ni 5.06 2.93 30.28"]}, "run_times": ["r²SCAN stresses of the perfect crystal, for its lattice, in VASP (2 atoms): 147 s on 16 vCPUs (AMD EPYC).", "PBEsol stresses of the perfect crystal, for its lattice, in VASP (2 atoms): 54 s on 16 vCPUs (AMD EPYC).", "RPBE stresses of the perfect crystal, for its lattice, in VASP (2 atoms): 96 s on 16 vCPUs (AMD EPYC).", "r²SCAN relaxation in VASP, 9 runs (32 atoms): 660 to 1,640 s each on 32 vCPUs (AMD EPYC, Intel Xeon).", "r²SCAN single point from other starting moments in VASP (32 atoms): 1,100 s on 32 vCPUs (Intel Xeon).", "PBEsol relaxation in VASP, 10 runs (32 atoms): 276 to 1,323 s each on 32 vCPUs (AMD EPYC, Intel Xeon).", "RPBE relaxation in VASP, 10 runs (32 atoms): 309 to 1,402 s each on 32 vCPUs (AMD EPYC, Intel Xeon).", "r²SCAN relaxation in VASP, 15 runs (2 atoms): 67 to 133 s each on 16 vCPUs (AMD EPYC, Intel Xeon).", "r²SCAN single point from other starting moments in VASP (2 atoms): 180 s on 16 vCPUs (Intel Xeon).", "PBEsol relaxation in VASP, 14 runs (2 atoms): 24 to 86 s each on 16 vCPUs (AMD EPYC, Intel Xeon).", "RPBE relaxation in VASP, 14 runs (2 atoms): 26 to 72 s each on 16 vCPUs (AMD EPYC, Intel Xeon)."]}